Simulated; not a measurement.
{"property": "nucleation of a metal on a surface: a small cluster, flat against heaped", "metal": "Re", "atoms": 5, "substrate": "Ti(0001)", "series": ["Re clusters on Ti(0001), by the number of atoms", "Clusters of 5 atoms on Ti(0001), by the metal", "Clusters of 5 Re atoms, by the substrate"], "slab": "The slab was cut from the bulk crystal, and its lowest 32 atoms are held. Its cell has 64 atoms.", "method": "Plane-wave PAW DFT, with a dipole correction, a 3×3 k-mesh and 0.15 eV of Gaussian smearing, from which the energies are extrapolated to none. PBEsol (cutoff 420 eV) chose the structures. r²SCAN+rVV10 (450 eV) and RPBE (420 eV) relaxed those again wherever they give a value, with no wider search. Each of these has its own lattice constant, with r²SCAN+rVV10's c/a. In the DFT code each final energy had a search for lower electronic states with collinear spins, which doesn't try every magnetic order. There is no spin–orbit, zero-point or thermal term, and no vibrations were calculated. The free atom is in each method's lowest state, which needn't be the real atom's.", "search": "The learned potentials PET-MAD-S v1.6.0 and PET-OMat-S v1.0.0 (with D3) relaxed 240 random, grown and altered starts, and any that split or came within 4.3 Å of its periodic image was dropped. PBEsol at 420 eV on a 2×2 k-mesh shifted off Γ began to relax 16 of their low structures, and went on with 6, of which 3 had the full settings. A potential also chose some of the relaxations' steps, but every structure here ends on DFT's own forces (at most 0.06 eV/Å, or 0.08 in the other relaxed methods).", "definitions": "A cluster is heaped if an atom sits on top of others, or stands over 1.2 Å above one and clearly further from the slab, so an upright one counts. Any other is called flat, and can be tilted, puckered or even three-dimensional. Either may be a saddle. One under which a bond of the slab has parted counts apart, as reacted. Reactions, alloying and defects weren't searched for. But for their difference, the energies are of the lower of flat and heaped, and a positive binding is a gain.", "known_errors": "This method missed our own marks against measurements. In r²SCAN+rVV10, dimers' binding on metals had a median error of 47% (0.09 eV; always guessing the measured median gives 34%), too strong in 6 of 14, with the right sign in 10 of 11 changes over 0.1 eV. Lone atoms' binding, nearly all on metals, had a median error of 26% (0.53 eV; always guessing the measured median gives 15%), too strong in 21 of 26, with the right sign in 48 of 62 changes over 0.1 eV. Whether the flat cluster of six is the lower gave the observed wetting in 50 of 59 pairs, and wrongly said 'wets' in 9 and 'does not wet' in 0, while guessing that metals alone are wetted gets 50. No nitride, silica or passivated face was among these. A search of twice the effort from another seed, on 25 random pairs of this sort, ended over 0.1 eV lower for 8 of 129 structures and as much higher for 1 (by at most 1.2 eV, or 11% of that one's binding against free atoms). It found 6 forms that the first hadn't, and missed 3. With a denser mesh (and a metal one layer thicker) or a wider sheet, the binding per atom of 12 clusters of four against free atoms moved by at most 0.09 eV (2%). Heaped less flat moved by at most 0.11 eV (10% of its mean size), but for one case whose new search missed the lowest heap, by 2.0 eV.", "doubts": ["Some of these results are doubtful; see the notes after them."], "energies_eV": {"heaped less flat, for the whole cluster (positive if flat is lower)": {"PBEsol": 1.93, "r²SCAN+rVV10": 2.04, "RPBE": 1.88}, "binding per atom, against lone adatoms": {"PBEsol": 0.39, "r²SCAN+rVV10": 0.61, "RPBE": 0.36}, "binding of the last atom, against a lone adatom": {"PBEsol": 0.65, "r²SCAN+rVV10": 0.86, "RPBE": 0.59}, "energy per atom over the bulk metal": {"PBEsol": 0.94, "r²SCAN+rVV10": 1.14, "RPBE": 0.79}, "binding per atom, against free atoms": {"PBEsol": 7.85, "r²SCAN+rVV10": 6.82, "RPBE": 6.26}, "binding against two clusters, of 3 and 2 atoms": {"PBEsol": 0.98, "r²SCAN+rVV10": 1.56, "RPBE": 1.06}}, "agreement_on_the_sign": {"heaped less flat, for the whole cluster (positive if flat is lower)": "all 3 methods agree", "binding per atom, against lone adatoms": "all 3 methods agree"}, "structures_in_PBEsol": {"surface_cell_ang": [[11.6, 0.0], [5.8, 10.05]], "flat": {"shape": "planar", "raised_atoms": 0, "distances_between_neighbours_ang": [2.48, 2.49, 2.53, 2.53, 2.53, 2.88], "each_atom's_nearest_in_the_slab_ang": ["Ti 2.40, Ti 2.44", "Ti 2.41, Ti 2.46", "Ti 2.44, Ti 2.60", "Ti 2.41, Ti 2.43", "Ti 2.38, Ti 2.39, Ti 2.56"], "heights_over_the_clean_slab's_highest_atom_but_H_ang": [2.06, 1.77, 1.89, 1.96, 1.69], "largest_move_of_a_slab_atom_but_H_ang": 0.32, "atoms'_Hirshfeld_moments_muB": [0.0, 0.0, 0.0, 0.0, 0.0], "moment_of_the_cell_muB": 11.1, "work_function_eV": 4.34, "binding_within_the_cluster_lifted_off_and_frozen_eV": 16.1, "binding_of_that_frozen_cluster_to_the_slab_eV": 23.15, "distance_to_its_periodic_image_ang": 6.9, "atoms_from_its_middle_ang": ["Re 0.67 1.74 0.19", "Re 2.13 -0.30 -0.10", "Re -0.75 -0.30 0.01", "Re 0.74 -2.34 0.09", "Re -2.78 1.19 -0.18"], "nearest_slab_atoms_ang": ["Ti -2.40 -0.31 -1.99", "Ti -3.75 2.31 -2.06", "Ti 2.08 2.15 -1.72", "Ti 2.12 -2.62 -1.87", "Ti 0.64 -0.19 -1.99", "Ti -0.78 -2.65 -1.78", "Ti -0.91 2.13 -1.64", "Ti 3.64 -0.22 -2.05", "Ti -5.06 -0.12 -1.62", "Ti 0.65 -5.11 -1.71"]}, "heaped": {"shape": "three-dimensional", "raised_atoms": 1, "distances_between_neighbours_ang": [2.37, 2.37, 2.39, 2.52, 2.83, 2.86, 2.89], "each_atom's_nearest_in_the_slab_ang": ["Ti 2.55, Ti 2.58, Ti 2.64, Ti 2.75", "Ti 2.41, Ti 2.53, Ti 2.67, Ti 2.76", "Ti 2.40, Ti 2.57, Ti 2.70, Ti 2.72", "Ti 3.65", "Ti 2.36, Ti 2.48, Ti 2.53"], "heights_over_the_clean_slab's_highest_atom_but_H_ang": [1.82, 1.77, 1.72, 3.47, 1.62], "largest_move_of_a_slab_atom_but_H_ang": 0.65, "atoms'_Hirshfeld_moments_muB": [0.0, 0.0, 0.0, 0.0, 0.0], "moment_of_the_cell_muB": 10.9, "work_function_eV": 4.18, "binding_within_the_cluster_lifted_off_and_frozen_eV": 16.29, "binding_of_that_frozen_cluster_to_the_slab_eV": 21.04, "distance_to_its_periodic_image_ang": 6.8, "atoms_from_its_middle_ang": ["Re 0.56 0.66 -0.26", "Re -1.91 -0.72 -0.31", "Re 0.58 -2.20 -0.36", "Re -0.27 -0.86 1.39", "Re 1.04 3.12 -0.46"], "nearest_slab_atoms_ang": ["Ti 1.18 1.85 -2.45", "Ti 1.18 -3.20 -2.46", "Ti -3.18 -0.64 -2.36", "Ti -0.38 4.35 -2.07", "Ti -0.29 -0.69 -2.25", "Ti 2.54 4.38 -2.06", "Ti -1.51 1.74 -1.49", "Ti -1.66 -3.03 -1.64", "Ti 2.46 -0.74 -1.68", "Ti 3.90 1.97 -1.89"]}}, "lone_adatom": {"binding_against_the_free_atom_eV": {"PBEsol": 7.46, "r²SCAN+rVV10": 6.21, "RPBE": 5.89}, "in_PBEsol": {"each_atom's_nearest_in_the_slab_ang": ["Ti 2.32, Ti 2.32, Ti 2.50"], "heights_over_the_clean_slab's_highest_atom_but_H_ang": [1.53], "largest_move_of_a_slab_atom_but_H_ang": 0.33, "atoms'_Hirshfeld_moments_muB": [0.0], "moment_of_the_cell_muB": 13.1, "work_function_eV": 4.39}}, "free_atom's_unpaired_electrons": {"PBEsol": 5.0, "r²SCAN+rVV10": 5.0, "RPBE": 5.0}, "bulk_metal_cohesive_energy_eV": {"PBEsol": 8.79, "r²SCAN+rVV10": 7.96, "RPBE": 7.04}, "clean_slab_in_PBEsol": {"work_function_eV": 4.47}, "other_runs": "Those of the lone adatom, the clean slab and the other references are in this pair's record of two atoms, and each smaller cluster's in its own.", "notes_on_the_results": {"doubts": ["Under the lone adatom, the slab's own moment changed by -4 μB in PBEsol.", "The program questioned the state or energy of the lone adatom in PBEsol (unconfirmed_state), the flat cluster of 4 in PBEsol (unconfirmed_state), the heaped cluster of 4 in PBEsol (unconfirmed_state), the flat cluster in PBEsol (unconfirmed_state), the heaped cluster in PBEsol (unconfirmed_state) and the clean slab in PBEsol (unconfirmed_state).", "The clean slab is magnetic in PBEsol, r²SCAN+rVV10 and RPBE, which may be an artefact, and the energies there include whatever of that magnetism the metal quenches."]}, "run_times": ["search for a cluster's structures on the learned potential PET-MAD-S v1.6.0 (69 atoms): 584 s on 8 vCPUs (AMD EPYC).", "search for a cluster's structures on the learned potential PET-OMat-S v1.0.0 (69 atoms): 369 s on 8 vCPUs (AMD EPYC).", "PBEsol points of a first look at a cluster (first steps chosen on PET-MAD-S v1.6.0, corrected to them), in the DFT code, 11 runs (69 atoms): 23 to 31 s each on one H100.", "PBEsol points of a first look at a cluster (first steps chosen on PET-OMat-S v1.0.0, corrected to them), in the DFT code, 5 runs (69 atoms): 22 to 23 s each on one H100.", "PBEsol points that relax a cluster (first steps chosen on PET-OMat-S v1.0.0, corrected to them), in the DFT code (69 atoms): 19 s on one H100.", "PBEsol points that relax a cluster (first steps chosen on PET-MAD-S v1.6.0, corrected to them), in the DFT code, 4 runs (69 atoms): 23 to 36 s each on one H100.", "PBEsol points that relax a cluster, with the search for lower states (first steps chosen on PET-OMat-S v1.0.0, corrected to them), in the DFT code (69 atoms): 101 s on one H100.", "PBEsol points that relax a cluster, with the search for lower states (first steps chosen on PET-MAD-S v1.6.0, corrected to them), in the DFT code, 2 runs (69 atoms): 69 to 90 s each on one H100.", "r²SCAN+rVV10 points that relax a cluster, with the search for lower states (first steps chosen on PET-OMat-S v1.0.0, corrected to them), in the DFT code (69 atoms): 51 s on one H100.", "RPBE points that relax a cluster, with the search for lower states (first steps chosen on PET-OMat-S v1.0.0, corrected to them), in the DFT code (69 atoms): 39 s on one H100.", "PBEsol single points of a cluster lifted off its slab, with the search for lower states, in the DFT code, 2 runs (5 atoms): 13 to 16 s each on one H100.", "r²SCAN+rVV10 points that relax a cluster, with the search for lower states (first steps chosen on PET-MAD-S v1.6.0, corrected to them), in the DFT code (69 atoms): 70 s on one H100.", "RPBE points that relax a cluster, with the search for lower states (first steps chosen on PET-MAD-S v1.6.0, corrected to them), in the DFT code (69 atoms): 52 s on one H100."]}